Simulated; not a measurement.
{"reaction": "ScCl3 + SiH(CH3)3 → ScHCl2 + SiCl(CH3)3", "what": "Exchange of ligands in the gas: Cl on Sc changes places with H on the Si of SiH(CH3)3.", "about": "One reaction of two uncharged molecules in the gas. The first is a precursor for atomic layer or chemical vapour deposition, a fragment of one or the product of its earlier exchanges, and the other a co-reactant, etchant, by-product or radical that it may meet. Such reactions run where doses overlap, and are only analogues of those on a surface. The reaction was listed by rule, so the same pair may react faster in another way, and its molecules may never have been made. Each is taken as a monomer, though some, such as BH3 and many of Al's, dimerise. Formulas show which atoms are joined, and no multiple bonds.", "method": {"program": "PySCF 2.15.1, in Gaussian basis sets with density fitting. Elements beyond Kr have scalar-relativistic core potentials, and lighter ones no relativity.", "search": "The learned potential OrbMol-v2 searched each molecule's shapes, conformers and spins. It sought the path from random guesses with the bonds half made, and by drawing the free molecules together, and followed each saddle down on both sides. Isomers of one complex are taken to interconvert freely.", "structures": "The lowest few forms of each molecule and the lowest path's saddles were relaxed in ωB97X-D3(BJ), in def2-TZVP with def2-SVP on C and H. So were that path's intermediates, and the reactants' complex and the deepest one where the potential binds them by over 34 kJ/mol, in one whole spin. That functional also gave the harmonic vibrations (by finite differences), the dipoles, the Mayer bond orders and the Hirshfeld charges, whose free atoms are spherical, spin-restricted Hartree–Fock ones.", "energies": "Single points on those structures in def2-TZVPD, with no counterpoise correction. ωB97M-V is the main method, and each molecule has the spin that is lowest in it. Open shells are unrestricted, and so is a singlet saddle, pair's complex or molecule with a partly filled d shell, where ωB97X-D3(BJ) finds that lower. Those states were tested for stability only in that functional, from which the others start. The d⁰ molecules of Cr, Ru and Os were tested too, unless a doubt says otherwise, but are taken as open shells only where all four functionals prefer that by 8 kJ/mol or more, since exact exchange favours it. Other singlet molecules are restricted and untested. r²SCAN has no exact exchange, and usually puts barriers too low. Spin–orbit coupling is left out, but for the levels of free O, OH and halogen atoms, which are from separate first-order PBE0 runs in our DFT code.", "CCSD(T)": "On restricted Hartree–Fock orbitals with a frozen core, in def2-TZVPP, plus MP2's change on going to def2-QZVPP. It isn't extrapolated to a complete basis. Transition metals' outer s and p shells, and the d shells of Ga to Br and In to I, are correlated in these valence bases with no counterpoise correction, which overbinds their saddles and complexes (by up to 26 kJ/mol, or 39%, in a few tests in MP2).", "thermal_terms": "Ideal gases at 1 bar, of rigid rotors with unscaled harmonic vibrations, each in one conformer. The entropy of modes under about 100 cm⁻¹ is damped by Grimme's formula. All the methods share these terms.", "rates": "Transition-state theory from the free reactants over each saddle, with Eckart's tunnelling. That is in series with their meeting, as hard spheres 5 Å across, and with the products' parting, by detailed balance with such a meeting (or for a single product, with its falling apart at kT/h). They're forward rates, in the limit of high pressure, with any complex in a steady state. An error of 10 kJ/mol changes one eightfold at 300 °C. The shared entropies' error can be tenfold too, and isn't in the spread."}, "known_errors": ["Against measurements on small molecules, ωB97M-V missed three of our five marks. Its reaction enthalpies are off by 7 kJ/mol on average (8%) in 27 cases with no transition metal, which passed, and by 20 (24%) in 14 with one, which missed. Its 16 rates of abstraction are off threefold on average, which passed. Its 12 other rates are off twentyfold, and their changes between like cases by 106%, which missed. The worst are its only two of transition metals: Ti(NMe2)4 with NH3 is ten million times too slow, for no known reason, and Fe(CO)4 with H2, which changes spin, 20,000 times too fast. Its 20 activation energies are off by 7 kJ/mol (42%), which missed. In that order CCSD(T), which lacks that Ti case, is off by 6%, 16%, elevenfold, eightfold and 21%. Four more cases have no calculated rate. Nearly all the rates are of silanes and germanes, and none is of Mo, W, Ru, Rh or Ir, nor of an exchange between centres, a silylation, an addition to an oxo or a transfer of O.", "In 47 random cases with a rate, most of them small, a separate search from other random starts gave one over ten times higher in 1 (2%), by 300,000 times, and over ten times lower in 2.", "DFT refines only the potential's lowest saddle for a stage, unless that fails. "], "molecules": {"ScCl3": {"spin": "singlet", "reacting_bonds": ["Sc–Cl 2.27 Å, order 1.09"], "charges_e": ["Sc +0.70"], "dipole_D": 0.01, "symmetry_number": 6}, "SiH(CH3)3": {"spin": "singlet", "reacting_bonds": ["Si–H 1.49 Å, order 0.94"], "charges_e": ["Si +0.36"], "dipole_D": 0.64, "symmetry_number": 3}, "ScHCl2": {"spin": "singlet", "reacting_bonds": ["Sc–H 1.79 Å, order 0.96"], "charges_e": ["Sc +0.71"], "dipole_D": 0.46, "symmetry_number": 2}, "SiCl(CH3)3": {"spin": "singlet", "reacting_bonds": ["Si–Cl 2.08 Å, order 1.09"], "charges_e": ["Si +0.39"], "dipole_D": 2.32, "symmetry_number": 3}}, "reaction_enthalpy_at_298_K_kJ_mol": {"ωB97M-V": 98.5, "PW6B95-D3(BJ)": 108.5, "PBE0-D3(BJ)": 106.9, "r²SCAN-D4": 112.9, "CCSD(T)": 111.7, "range": "14.4 kJ/mol, 13% of their mean size", "signs": "agree"}, "of_which_zero_point_kJ_mol": -7.0, "reaction_entropy_at_298_K_J_mol_K": 10.1, "ωB97M-V_reaction_free_energy_at_1_bar_kJ_mol": {"100 °C": 94.3, "200 °C": 92.6, "300 °C": 90.7, "400 °C": 88.6}, "paths": [{"whole_spin": "singlet", "tries": 64, "path": "The lowest found. A lower one may exist.", "stages": [{"no_barrier": "On the potential the free products can fall together into the reactants' complex with no barrier. ωB97X-D3(BJ) single points at 21 places on that approach, from +2 to -205 kJ/mol over those molecules in their lowest spins, show none over 4 kJ/mol, though one between two of them wouldn't show, and that functional and basis tend to bind more than ωB97M-V does."}], "lowest_complexes_found": [{"what": "the reactants' complex", "enthalpy_over_the_free_reactants_at_298_K_kJ_mol": {"ωB97M-V": -73.2, "PW6B95-D3(BJ)": -75.5, "PBE0-D3(BJ)": -77.0, "r²SCAN-D4": -74.2, "range": "3.8 kJ/mol, 5% of their mean size", "signs": "agree"}, "entropy_at_298_K_J_mol_K": -140.1, "parting": ["Sc–Cl 2.29 Å, order 1.01", "Si–H 1.53 Å, order 0.64"], "forming": ["Sc–H 2.00 Å, order 0.29", "Si–Cl 3.82 Å, order 0.00"], "other_bonds_between_the_two": ["Sc–Si 3.24 Å, order 0.17"], "charge_on_the_first_reactants_atoms_e": -0.24}]}], "rates": {"no_saddle": "The methods enter only by the reaction's free energy, so their agreement says nothing of the rate's error.", "°C": [100, 200, 300, 400], "log10_rate_constant_cm3_per_molecule_and_s": {"ωB97M-V": [-22.7, -19.7, -17.7, -16.3], "PW6B95-D3(BJ)": [-24.1, -20.8, -18.6, -17.1], "PBE0-D3(BJ)": [-23.9, -20.6, -18.5, -16.9], "r²SCAN-D4": [-24.7, -21.3, -19.0, -17.4], "CCSD(T)": [-24.6, -21.2, -18.9, -17.3], "range": [2.0, 1.6, 1.3, 1.1]}, "ωB97M-V_log10_chance_per_collision": [-13.2, -10.2, -8.3, -6.9], "ωB97M-V_limited_at_300_°C_by": "the products' parting, so this is only a ceiling, and the need to line up can make the real rate far lower"}, "run_times": ["search over shapes, conformers and spins, with the learned potential OrbMol-v2, 4 runs (4 to 14 atoms): 12 to 29 s each on 4 vCPUs (AMD EPYC, Intel Xeon).", "ωB97X-D3(BJ) relaxations and vibrations, and single points in four functionals, in PySCF, 2 runs (4 to 14 atoms): 77 to 279 s each on 8 vCPUs (AMD EPYC, Intel Xeon).", "ωB97X-D3(BJ) relaxations and vibrations, and single points in four functionals, in PySCF, 2 runs (4 to 14 atoms): 59 to 213 s each on 4 vCPUs (AMD EPYC).", "search for a reaction's path, with the learned potential OrbMol-v2 (18 atoms): 445 s on 16 vCPUs (AMD EPYC).", "ωB97X-D3(BJ) single points along a path, in PySCF (18 atoms): 469 s on 8 vCPUs (AMD EPYC).", "ωB97X-D3(BJ) relaxation of a complex, its vibrations, and single points in four functionals, in PySCF (18 atoms): 1,705 s on 8 vCPUs (AMD EPYC).", "CCSD(T) in a triple-zeta basis, and MP2 in that and a quadruple-zeta one, in PySCF, 2 runs (4 to 14 atoms): 182 to 525 s each on 8 vCPUs (AMD EPYC, Intel Xeon).", "CCSD(T) in a triple-zeta basis, and MP2 in that and a quadruple-zeta one, in PySCF (4 atoms): 91 s on 4 vCPUs (AMD EPYC).", "CCSD(T) in a triple-zeta basis, and MP2 in that and a quadruple-zeta one, in PySCF (14 atoms): 504 s on 16 vCPUs (AMD EPYC)."]}